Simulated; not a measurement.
{"formula": "Ra(H2PO2)2", "space_group": "Ccce", "property": "effective masses", "method": {"name": "r²SCAN+rVV10 without spin–orbit coupling or phonons, as the bare bands' conductivity masses, averaged over each edge's carriers at 300 K", "program": "The DFT code and BoltzTraP2 26.3.1", "known_error": "In our tests against HSE06 with spin–orbit coupling, r²SCAN's mean masses were 8% off for the electrons of 12 semiconductors and 13% off for the holes of nine, which were mostly too light."}, "notes": ["The layers lie in the ac plane.", "A carrier's mass is the harmonic mean over directions.", "The distance to the next band is the least at one k-point, among the states within 0.1 eV of the edge.", "Coordinates of k are in the reciprocal axes of the conventional cell.", "The remaining notes are on the crystal's structure and ground state.", "Nearly all the compounds of Ra from which the hull is built are copies of like elements' compounds, so a missing competing phase is likelier than usual.", "The gap in r²SCAN+rVV10 is typically 20 to 30% too narrow, by our tests."], "values": {"electron_mass_mₑ": 0.65, "electron_masses_by_direction_mₑ": {"along b": 0.58, "along c": 0.61, "along a": 0.79}, "electron_mass_within_layers_mₑ": 0.69, "electron_density_of_states_mass_mₑ": 0.64, "effective_density_of_conduction_states_at_300_K_per_cm3": 1.3e+19, "conduction_bottom_at": "zone-boundary point k = (0, 1, 0)", "distance_to_the_next_conduction_band_eV": 1.06, "hole_mass_mₑ": 1.6, "hole_masses_by_direction_mₑ": {"along a": 0.89, "along b": 1.6, "along c": 7.8}, "hole_mass_within_layers_mₑ": 1.6, "hole_density_of_states_mass_mₑ": 2.8, "effective_density_of_valence_states_at_300_K_per_cm3": 1.2e+20, "valence_top_at": "near k = (0, 0, 0.2)", "distance_to_the_next_valence_band_eV": 0.04}, "structure": {"origin_choice": 2, "cell": {"a": 6.426, "b": 14.903, "c": 6.264}, "sites": [["Ra", "4a", 0, 0.25, 0.25], ["H", "16i", 0.1171, 0.0388, 0.6213], ["P", "8f", 0, 0.5978, 0.25], ["O", "16i", 0.147, 0.1503, 0.8919]], "relaxed_in": "r²SCAN+rVV10", "starting_structure": "a guess, made by putting other elements into another crystal's structure, with its cell estimated from like compounds, by learned potentials and a fit to DFT's volumes"}, "ground_state": {"method": "r²SCAN+rVV10", "program": "dft", "energy_above_hull_meV_per_atom": 59, "magnetic_order": "none"}, "run_times": {"this_property": ["r²SCAN+rVV10 single point with band energies, 5 runs (22 atoms, 36 k-points): from 11 s (bands at 42 k-points) to 57 s (bands at 320 k-points) on 16 vCPUs (Intel Xeon), summing to 2.9 min.", "r²SCAN+rVV10 single point with band energies, 2 runs (22 atoms, 36 k-points): 35 s (bands at 1 k-point) and 41 s (bands at 4 k-points) on 4 vCPUs (Intel Xeon).", "BoltzTraP2, band interpolation and Boltzmann transport (22 atoms, 3 bands, 455 irreducible k-points): 12 s on 4 vCPUs (AMD EPYC).", "Together these used 53 vCPU-minutes."]}}